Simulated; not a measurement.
{"formula": "Fr2SrP2O7", "space_group": "C2/c", "property": "orbital make-up of the electronic states", "method": {"name": "r²SCAN, with Löwdin's projections of the states", "program": "our DFT code", "known_error": "In our tests on 61 crystals, our DFT code and VASP agreed within 0.05 eV on a centre and 1 point on a share nine times in ten, but another choice of orbitals often changes a share by 10 to 60% of itself, and typically moves a centre by 0.1 eV, or by 0.3 for an early metal's d and 0.7 for a metal's p."}, "notes": ["Our DFT code projects the states on free atoms' orbitals, made orthogonal by Löwdin's method, and our own script averages over energy, so counts and shares are approximate.", "A shell's centre is the mean energy of the middle 80% of its filled states, over all its element's atoms, and its marks are the means around their 10% and 90% points. Its count includes its share of the bonds, so a formally empty shell has one too.", "What a shell has below the lowest energy that is counted, as in the 2s bands of N, O and F, is left out, so its count can be short.", "Energies are from the valence-band top, and states are counted down to −12 eV. A shell may have gaps between its marks, so its centre is a mean and needn't be a level. Weight in a distant band can pull a mark far out, and the centre too.", "The shares of the highest filled and the lowest empty state are means over any states that are degenerate with them. Those within 0.3 eV can differ, since a flatter band nearby can outweigh that state.", "The empty d shell of Sr is projected on for the shares, and not for the counts.", "The d shell of Sr is wide enough to take in part of the neighbours' states, so its weight in the filled states can be too high.", "The values leave out spin–orbit coupling.", "The remaining notes are on the crystal's structure and ground state.", "Nearly all the compounds of Fr from which the hull is built are copies of like elements' compounds, so a missing competing phase is likelier than usual.", "The gap in r²SCAN is typically 20 to 30% too narrow, by our tests."], "caution": "Some of these results are doubtful; see the notes after them.", "structure": {"cell": {"a": 10.707, "b": 6.171, "c": 13.533, "beta": 106.21}, "sites": [["Fr", "8f", 0.1418, 0.2299, 0.6665], ["Sr", "4c", 0.25, 0.25, 0], ["P", "8f", 0.0376, 0.2645, 0.3689], ["O", "4e", 0, 0.1796, 0.25], ["O", "8f", 0.0917, 0.283, 0.1053], ["O", "8f", 0.108, 0.4805, 0.3741], ["O", "8f", 0.1229, 0.0807, 0.425]], "relaxed_in": "r²SCAN", "starting_structure": "a guess, made by putting other elements into another crystal's structure, with its cell estimated from like compounds, by learned potentials and a fit to DFT's volumes"}, "values": {"filled_shells": {"P 3p": {"electrons_per_atom": 1.1, "centre_eV": -4.71, "lower_mark_eV": -8.5, "upper_mark_eV": -2.0}, "O 2p": {"electrons_per_atom": 5.1, "centre_eV": -2.28, "lower_mark_eV": -5.8, "upper_mark_eV": -0.2}}, "shares_within_0.3_eV_of_the_valence_band_top_percent": {"O 2p": 96, "Sr 4d": 1, "the rest": 3}, "shares_within_0.3_eV_of_the_conduction_band_bottom_percent": {"Sr 4d": 5, "O 2p": 2, "P 3p": 1, "the rest": 92}, "shares_of_the_highest_filled_state_percent": {"O 2p": 99, "the rest": 1}, "shares_of_the_lowest_empty_state_percent": {"Sr 4d": 4, "P 3p": 1, "the rest": 94}}, "ground_state": {"method": "r²SCAN", "program": "our DFT code", "energy_above_hull_meV_per_atom": 0, "magnetic_order": "none"}, "notes_on_the_results": {"notes": ["The rest of the states lies in shells that aren't named, such as most elements' outer s, or in no orbital, as between the atoms. At the conduction-band bottom it is so large that the named shells are a poor description. Most metals' empty p shells aren't projected on, so their neighbours' counts and shares take in part of that weight."]}, "run_times": {"this_property": ["Our DFT code, r²SCAN single point with density of states, 2 runs (24 atoms, 5×5×5 k-mesh, 11×11×11 k-mesh for the density of states): 2.8 to 3.6 min each on 16 vCPUs (Intel Xeon).", "Of these, the runs added for the analysis of the shells (methods run: r²SCAN) used 57 vCPU-minutes.", "Of these, the runs added for the analysis of the band edges (methods run: r²SCAN) used 44 vCPU-minutes.", "A calculation may also rest on runs that weren't added for it."]}}